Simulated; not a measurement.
{"material": "amorphous Al₅₆Si₃₂Y₇Sc₅ oxide", "family": "silicate, aluminate and oxynitride glasses", "design": {"Al": 56, "Mg": 0, "Sr": 0, "La": 0, "Y": 7, "Sc": 5, "Ta": 0, "Ti": 0, "nitrogen": 0}, "nominal_atomic_percent": {"Al": 21.05, "Si": 12.03, "Y": 2.63, "Sc": 1.88, "O": 62.41}, "method": "One small cell of this glass, which a learned potential quenched from the melt. r²SCAN in the DFT code relaxed the atoms without spin, in a cell whose volume the potential had set, and HSE06 was run on the result. A gap lies between a cell's highest filled and lowest empty levels at Γ, so tail and defect states count. The formation energy is from the elements' crystals and O₂ and N₂ molecules, with no correction. The quench is many orders of magnitude faster than any real melt's, and the glass has no hydrogen or pores, so a deposited film may be denser or lighter. This composition may crystallise or unmix when it is really melted.", "check_against_measurements": "None of these values has been checked against measurements.", "atoms_in_the_cell": {"Al": 16, "O": 48, "Sc": 2, "Si": 9, "Y": 2}, "shows_crystalline_order": false, "formation_energy_ev_per_atom": -3.131, "r2scan_gap_ev": 4.397, "hse06_gap_ev": 5.701, "relaxation": {"converged": true, "steps": 5, "energy_change_ev": -0.073, "largest_force_left_ev_per_angstrom": 0.04}, "structure_from_the_learned_potential": {"cubic_cell_side_angstrom": 9.949, "positions_angstrom": {"Al": [[4.09, 5.473, 9.174], [0.999, 3.572, 5.258], [9.753, 9.794, 8.693], [8.832, 7.146, 3.575], [0.038, 2.497, 0.178], [8.984, 1.901, 4.765], [8.433, 2.456, 7.335], [5.908, 7.695, 2.567], [0.316, 7.575, 6.569], [7.484, 2.069, 2.187], [6.349, 2.011, 5.312], [2.874, 2.956, 8.373], [5.235, 6.303, 4.933], [2.139, 7.924, 9.659], [1.764, 4.906, 0.299], [1.471, 7.488, 2.137]], "O": [[9.729, 0.54, 3.985], [9.098, 1.608, 8.798], [3.676, 5.523, 5.138], [6.185, 2.433, 1.154], [3.693, 7.287, 9.061], [1.949, 7.609, 5.927], [4.442, 2.857, 9.142], [5.592, 5.203, 8.354], [4.494, 0.476, 0.085], [4.768, 8.957, 3.048], [6.364, 7.893, 0.802], [2.902, 2.31, 6.769], [6.497, 5.601, 5.932], [8.12, 6.298, 9.618], [8.166, 4.449, 7.828], [2.095, 6.516, 3.418], [3.549, 5.124, 0.883], [1.721, 2.271, 9.532], [3.397, 0.392, 4.944], [9.889, 8.338, 2.58], [6.626, 3.052, 6.812], [9.816, 2.708, 6.247], [5.019, 7.988, 5.49], [3.61, 2.245, 1.708], [5.309, 6.115, 3.161], [4.796, 2.698, 4.789], [9.121, 5.648, 2.728], [2.328, 2.858, 4.352], [7.286, 7.907, 3.622], [8.854, 3.121, 1.551], [7.415, 2.395, 3.924], [1.519, 9.436, 9.04], [7.938, 1.168, 6.121], [1.274, 6.626, 0.564], [8.838, 8.865, 9.876], [7.982, 0.411, 2.053], [2.497, 8.67, 1.346], [1.279, 4.165, 1.891], [9.773, 3.379, 3.926], [0.136, 6.454, 7.903], [0.453, 0.91, 1.382], [2.588, 4.701, 8.582], [5.918, 0.293, 5.168], [1.152, 5.222, 5.529], [6.795, 8.34, 8.278], [9.469, 9.061, 7.139], [9.124, 7.343, 5.268], [0.098, 4.33, 9.541]], "Sc": [[2.403, 0.697, 0.806], [5.09, 8.692, 9.316]], "Si": [[3.398, 2.01, 5.256], [4.669, 9.35, 4.606], [9.174, 5.444, 8.719], [9.719, 4.18, 2.527], [4.764, 2.068, 0.547], [7.644, 7.844, 9.639], [2.237, 6.301, 5.053], [9.482, 0.042, 2.467], [6.573, 4.66, 7.224]], "Y": [[3.598, 4.322, 2.902], [7.525, 8.824, 5.958]]}}, "structure_relaxed_by_dft": {"cubic_cell_side_angstrom": 9.949, "positions_angstrom": {"Al": [[4.094, 5.46, 9.17], [0.998, 3.59, 5.262], [9.749, 9.79, 8.688], [8.841, 7.135, 3.577], [0.036, 2.484, 0.178], [8.985, 1.904, 4.765], [8.426, 2.463, 7.331], [5.904, 7.674, 2.573], [0.323, 7.592, 6.565], [7.474, 2.062, 2.181], [6.356, 2.006, 5.31], [2.861, 2.955, 8.364], [5.226, 6.303, 4.948], [2.124, 7.93, 9.672], [1.772, 4.915, 0.305], [1.487, 7.495, 2.158]], "O": [[9.707, 0.531, 3.994], [9.093, 1.609, 8.795], [3.674, 5.52, 5.177], [6.191, 2.432, 1.127], [3.683, 7.283, 9.069], [1.965, 7.619, 5.955], [4.435, 2.872, 9.123], [5.601, 5.216, 8.354], [4.484, 0.474, 0.039], [4.786, 8.955, 3.038], [6.346, 7.888, 0.794], [2.888, 2.307, 6.765], [6.503, 5.597, 5.922], [8.116, 6.294, 9.633], [8.185, 4.464, 7.819], [2.107, 6.53, 3.448], [3.556, 5.123, 0.887], [1.721, 2.268, 9.546], [3.406, 0.397, 4.921], [9.89, 8.343, 2.578], [6.625, 3.052, 6.836], [9.819, 2.706, 6.246], [5.019, 7.993, 5.463], [3.633, 2.223, 1.685], [5.277, 6.104, 3.173], [4.796, 2.697, 4.81], [9.145, 5.645, 2.724], [2.338, 2.88, 4.355], [7.289, 7.883, 3.612], [8.86, 3.114, 1.551], [7.418, 2.392, 3.919], [1.507, 9.426, 9.033], [7.933, 1.186, 6.115], [1.282, 6.628, 0.58], [8.823, 8.852, 9.853], [7.967, 0.405, 2.046], [2.496, 8.68, 1.347], [1.295, 4.157, 1.886], [9.788, 3.369, 3.92], [0.129, 6.47, 7.907], [0.457, 0.907, 1.398], [2.582, 4.702, 8.585], [5.931, 0.291, 5.147], [1.136, 5.239, 5.544], [6.76, 8.316, 8.287], [9.445, 9.062, 7.138], [9.131, 7.354, 5.265], [0.102, 4.336, 9.54]], "Sc": [[2.404, 0.705, 0.85], [5.069, 8.68, 9.313]], "Si": [[3.389, 2.012, 5.255], [4.68, 9.357, 4.59], [9.179, 5.456, 8.728], [9.737, 4.172, 2.523], [4.773, 2.061, 0.517], [7.628, 7.837, 9.635], [2.247, 6.301, 5.086], [9.469, 0.042, 2.475], [6.586, 4.664, 7.225]], "Y": [[3.617, 4.326, 2.904], [7.532, 8.826, 5.932]]}}, "run_times": ["a learned potential's quench at 7 K/ps in LAMMPS, 4 melts to a run, 4 runs (399 atoms): 4,223 to 4,359 s each on 4 vCPUs (AMD EPYC).", "a learned potential's quench of 6 small cells in LAMMPS (80 atoms): 204 s on 4 vCPUs (AMD EPYC).", "r²SCAN relaxation, 6 runs (77 to 80 atoms): 23 to 64 s each on 16 vCPUs (Intel Xeon).", "r²SCAN single point, 6 runs (77 to 80 atoms): 7 to 17 s each on 16 vCPUs (Intel Xeon).", "HSE06 single point, 6 runs (77 to 80 atoms): 10 to 27 s each on 16 vCPUs (AMD EPYC, Intel Xeon)."]}